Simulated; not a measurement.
{"formula": "Y3Ir2Cu2Si4", "space_group": "Immm", "property": "plasma frequency and Fermi velocity", "method": {"name": "r²SCAN", "program": "The DFT code and BoltzTraP2 26.3.1", "known_error": "In our tests on 28 metals, its plasma frequencies missed the measured ones by 13% in the median and were mostly too high, most of all in the magnets Fe and FeSn, at 1.7 and 2.6 times the measured."}, "notes": ["BoltzTraP2 interpolated the bands from 507 irreducible k-points. The sums over the Fermi surface are at 300 K, without spin–orbit coupling. The plasma frequency is Drude's, unscreened. All electrons are taken to have one mean free path λ, which isn't calculated. Correlations that make electrons heavier are left out."], "values": {"plasma_frequency_eV": 3.9, "rms_fermi_velocity_1e5_m_per_s": 4.61, "resistivity_times_mean_free_path_1e-16_ohm_m2": 15.8, "lowest_plasma_frequency_eV": 3.79, "highest_plasma_frequency_eV": 4.05, "resistivity_times_mean_free_path_along_best_axis_1e-16_ohm_m2": 15.1, "resistivity_times_mean_free_path_along_worst_axis_1e-16_ohm_m2": 17.2}, "structure": {"cell": {"a": 4.038, "b": 4.058, "c": 23.638}, "sites": [["Y", "2a", 0, 0, 0], ["Y", "4j", 0.5, 0, 0.3539], ["Ir", "4i", 0, 0, 0.2498], ["Cu", "4j", 0.5, 0, 0.0964], ["Si", "4i", 0, 0, 0.4498], ["Si", "4j", 0.5, 0, 0.1949]], "relaxed_in": "r²SCAN", "starting_structure": "a guess, made by putting other elements into another crystal's structure, and relaxing or resizing it with learned potentials"}, "ground_state": {"method": "r²SCAN", "program": "dft", "energy_above_hull_meV_per_atom": 0, "magnetic_order": "none"}, "notes_on_the_results": {"notes": ["The plasma frequency is 4.05 eV along c, 3.85 along b and 3.79 along a, with a root mean square of 3.90. On their own k-mesh, these sums have 0.48 states per eV and atom at the Fermi level.", "The resistivity times λ is 15.1 × 10⁻¹⁶ Ω m² along b, 15.4 along a and 17.2 along c, with a harmonic mean of 15.8."]}, "run_times": {"this_property": ["r²SCAN single point with band energies, 5 runs (11 atoms, 240 k-points): from 13 s (bands at 86 k-points) to 24 s (bands at 320 k-points) on 16 vCPUs (AMD EPYC), summing to 92 s.", "BoltzTraP2, band interpolation and Boltzmann transport, 3 runs (11 atoms): from 4 s (5 bands, 86 irreducible k-points) to 5 s (6 bands, 507 irreducible k-points) on 4 vCPUs (AMD EPYC), summing to 13 s.", "Together these used 25 vCPU-minutes."]}}